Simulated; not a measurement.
{"property": "cleavage with guests", "host": "CoSi2", "host_structure": "fluorite-type", "plane": "(1 1 1)", "guest": "Cu on Co sites", "coverage": "2.05 per nm², which is 1 in 4 of the plane's own cells", "series": ["The cleavage of fluorite-type CoSi2 on (1 1 1), with guests on Co sites, 1 in 4 cells", "The cleavage of fluorite-type CoSi2 on (1 1 1), with Cu on Co sites"], "definition": "The guests lie in an ordered sheet at the cut. The work of separation is the energy to part the crystal at a cut, per unit area, and so is the sum of the two new faces' energies. The rigid one moves the two sides apart with no atom relaxed, and the traction is its slope with the opening. The relaxed work's change for each guest is the guest's energy on the new face less that in the crystal, which is the segregation energy in Rice and Wang's theory of embrittlement. A negative one weakens the crystal. The number of guests is fixed, as in a fast fracture, and every cell is neutral. The relaxed work takes them from their lowest form in the crystal to their lowest on a face, and the rigid one parts the crystal as it has relaxed around them. The rigid values are those of one cut. The cut one layer further along, or one that leaves the guests on the other half, can be weaker. Other defects of the same atoms in the crystal, such as an interstitial guest beside a vacancy, weren't searched, and may be lower. The z axis is the plane's normal, so a slab's upper face is (1 1 1).", "method": "r²SCAN in VASP 6.6.1 (a patched build), on 48 sites that are 12.3 Å thick, in a cell of 7.51 × 7.51 Å at 60°, with about 12.5 Å of vacuum once they're apart. The learned potential PET-MAD ranked the plane's cuts, of which r²SCAN's lowest was taken, and searched the clean faces for a reconstruction in this cell. It then relaxed the guest from the faces' outermost Co sites, and from each sort of Co site in the crystal, in 22 relaxations. r²SCAN relaxed the lowest forms, and every value and structure here is DFT's. In the crystal the plane's lattice and the cell's lean were held, and its height relaxed on the coarser mesh, so the traction at no opening isn't quite zero. The guest was given no moment of its own in its relaxations. In the guest's relaxations, the host's own atoms were given moments only on a face whose clean form has some. Proposed forms in which a layer peels off were left out, since in a metastable crystal they begin another phase. So were clean faces on which the search's heat or hard shakes had put an atom on another element's site, or sunk one metal below another, which takes diffusion. The slab's middle, with 16 of its atoms, was held as in the crystal. The rest was relaxed on 12 k-points, and the energy is on 36 k-points, with Methfessel–Paxton smearing of 0.2 eV and, where its faces differ, a dipole correction. A relaxation had that only if the slab has a gap and its two vacuum levels differ by over 1 eV. The closed cell has the same points in the plane, and its cut was opened by lengthening its third vector, with fewer points along that as it opens, which can move the curve's tail by up to 3% of the work. All values are from plane waves to 600 eV and the PAW datasets Co_sv_GW, Si and Cu_GW. Stresses were corrected for the basis's Pulay stress. Moments, parallel on each face, were tried on any d elements among the atoms that lose bonds. A magnetic state is given if it's over 4 meV lower, so where moments are just setting in, a traction can be too high by a few per cent of the peak. PBEsol, RPBE and r²SCAN+rVV10 repeated the key energies, and the traction at r²SCAN's peak, as single points on its structures, strained to their own lattices, but for r²SCAN+rVV10, which is on r²SCAN's. The other functionals had the starting moments of r²SCAN's magnetic states, and tried no others. Bader's charges are from critic2. Neighbours are listed out to 2.81 Å, or to 1.22 times the nearest one's distance if that is more, and gaps are those on the k-mesh. There is no spin–orbit coupling, zero-point motion or temperature.", "known_errors": "Values of this sort haven't been checked against measurements. In a few tests, a finer k-mesh, a thicker slab or single points in a second code, our DFT code, moved a guest's change in the relaxed work by about 0.01 eV, or under 1% of its cell's work. A harder search of 9 random cases moved none by over 0.01 eV. Those forms are included, but a face, or a guest on a site, may have a lower one too. The changes in the rigid work and the traction depend far more on the guest's form, and on how it lies to the cut: with N in AlN, two equally low forms give the first as 0.0 and −1.0 eV. ", "change_in_the_relaxed_work_eV_per_guest": {"r2SCAN": -0.42, "PBEsol": -0.41, "RPBE": -0.42, "r2SCAN+rVV10": -0.42}, "agreement_on_that_change": "The methods agree on the sign. They span 0.01 eV, or 2% of their mean size.", "change_in_the_relaxed_work_percent": {"r2SCAN": -4.1, "PBEsol": -3.9, "RPBE": -5.1, "r2SCAN+rVV10": -3.6}, "change_in_the_rigid_work_eV_per_guest": {"r2SCAN": -0.46, "PBEsol": -0.44, "RPBE": -0.45, "r2SCAN+rVV10": -0.47}, "change_in_the_peak_traction_percent": {"r2SCAN": -2.7, "PBEsol": -2.1, "RPBE": -2.1, "r2SCAN+rVV10": -3.0}, "agreement_on_the_traction's_change": "The methods agree on the sign. They span 0.9 percentage points, or 36% of their mean size.", "relaxed_work_of_separation_J_per_m2": {"with_guests": {"r2SCAN": 3.22, "PBEsol": 3.29, "RPBE": 2.49, "r2SCAN+rVV10": 3.7}, "clean": {"r2SCAN": 3.36, "PBEsol": 3.42, "RPBE": 2.63, "r2SCAN+rVV10": 3.84}}, "peak_traction_GPa": {"with_guests": {"r2SCAN": 29.9, "PBEsol": 28.5, "RPBE": 24.6, "r2SCAN+rVV10": 30.9}, "clean": {"r2SCAN": 30.7, "PBEsol": 29.2, "RPBE": 25.2, "r2SCAN+rVV10": 31.8}}, "cut": {"bonds_broken_in_the_cell": "8 Co–Si of 2.30 Å, 12 Si–Si of 2.66 Å", "outermost_atoms": "4 Si on both faces", "gap_between_its_atomic_planes_ang": 1.53}, "perfect_crystal_r2SCAN": {"space_group": "Fm-3m (225)", "conventional_cell_to_which_the_indices_refer": {"a_ang": 5.313}, "atoms": [{"element": "Si", "neighbours_ang": "4 Co at 2.300, 6 Si at 2.656", "bader_charge_e": 0.61}, {"element": "Co", "neighbours_ang": "8 Si at 2.300", "bader_charge_e": -1.22}]}, "guest_in_the_crystal_r2SCAN": {"distance_from_the_cut's_middle_ang": 1.56, "neighbours_ang": "6 Si at 2.371, 2 Si at 2.382", "bader_charge_e": -0.92, "expansion_along_the_normal_ang": 0.02, "starts_on_the_coarser_mesh": [{"start": "one of the search's", "ended": "as the one given"}], "structure": {"cell_ang": [[7.513, 0.0, 0.0], [3.757, 6.507, 0.0], [-3.757, -2.169, 12.291]], "atoms_ang": ["Si 0.000 0.000 0.846", "Co 1.875 1.083 1.533", "Si -1.883 -1.087 2.315", "Si 1.879 1.085 3.845", "Co 3.757 2.169 4.609", "Si 0.000 0.000 5.366", "Si 3.757 2.169 6.911", "Co 5.638 3.255 7.685", "Si 1.874 1.082 8.431", "Si 5.578 3.220 9.962", "Si 3.757 2.169 11.543", "Si 1.874 3.256 0.787", "Co 3.757 4.342 1.533", "Si 0.000 2.174 2.315", "Si 3.757 4.337 3.845", "Co 5.635 5.422 4.609", "Si 1.879 3.253 5.374", "Si 5.630 5.425 6.903", "Co 7.513 6.503 7.685", "Si 3.757 4.343 8.431", "Si 7.513 6.573 9.962", "Co 9.392 7.591 10.755", "Si 5.578 5.455 11.547", "Si 3.757 -0.006 0.787", "Co 5.638 1.083 1.533", "Si 1.883 -1.087 2.315", "Si 5.634 1.085 3.845", "Co 7.513 2.169 4.609", "Si 3.757 0.001 5.374", "Si 7.513 2.163 6.903", "Co 9.388 3.255 7.685", "Si 5.640 1.082 8.431", "Si 9.449 3.220 9.962", "Co 11.270 4.338 10.755", "Si 7.513 2.103 11.547", "Si 5.640 3.256 0.787", "Co 7.513 4.338 1.541", "Si 3.757 2.169 2.308", "Si 7.513 4.338 3.852", "Co 9.392 5.422 4.609", "Si 5.634 3.253 5.374", "Si 9.396 5.425 6.903", "Co 11.270 6.507 7.677", "Si 7.513 4.338 8.373", "Si 11.270 6.507 9.967", "Co 13.148 7.591 10.755", "Si 9.449 5.455 11.547", "Cu 7.513 4.338 10.755"]}}, "guest_on_a_face_r2SCAN": {"face": "upper", "height_over_the_host's_outermost_atom_ang": -0.56, "neighbours_ang": "3 Si at 2.347, 3 Si at 2.394, 1 Si at 2.492", "bader_charge_e": -0.63, "work_function_eV": {"upper_face": 5.06, "lower_face": 5.19}, "starts_on_the_coarser_mesh": [{"start": "one of the search's", "ended": "as the one given"}], "structure": {"cell_ang": [[7.513, 0.0, 0.0], [3.757, 6.507, 0.0], [0.0, 0.0, 23.2]], "atoms_ang": ["Si 0.001 -0.001 6.384", "Co 1.879 1.084 7.029", "Si -1.878 -1.085 7.787", "Si 1.879 1.084 9.329", "Co 3.757 2.168 10.084", "Si 0.001 -0.001 10.851", "Si 3.757 2.168 12.385", "Co 5.636 3.253 13.151", "Si 1.882 1.085 13.905", "Si 5.603 3.234 15.435", "Si 3.757 2.168 16.861", "Si 1.878 3.253 6.385", "Co 3.757 4.337 7.029", "Si 0.001 2.168 7.787", "Si 3.757 4.337 9.329", "Co 5.636 5.422 10.084", "Si 1.879 3.253 10.851", "Si 5.636 5.422 12.385", "Co 7.514 6.506 13.151", "Si 3.757 4.334 13.905", "Si 7.514 6.543 15.435", "Co 9.387 7.593 16.214", "Si 5.539 5.477 16.923", "Si 3.757 -0.002 6.385", "Co 5.635 1.084 7.029", "Si 1.879 -1.085 7.787", "Si 5.636 1.084 9.329", "Co 7.514 2.168 10.084", "Si 3.757 -0.001 10.851", "Si 7.514 2.168 12.385", "Co 9.392 3.253 13.151", "Si 5.633 1.085 13.905", "Si 9.425 3.234 15.435", "Co 11.271 4.331 16.214", "Si 7.514 2.057 16.923", "Si 5.637 3.253 6.385", "Co 7.514 4.337 7.037", "Si 3.757 2.168 7.792", "Si 7.514 4.337 9.337", "Co 9.392 5.422 10.084", "Si 5.636 3.253 10.851", "Si 9.392 5.422 12.385", "Co 11.271 6.506 13.151", "Si 7.514 4.337 13.874", "Si 11.271 6.506 15.419", "Co 13.154 7.593 16.214", "Si 9.489 5.477 16.923", "Cu 7.514 4.337 16.366"]}}, "clean_slab_r2SCAN": {"work_function_eV": 5.18, "largest_move_from_the_crystal's_sites_ang": 0.13}, "rigid_opening_with_guests_r2SCAN": {"columns": ["opening_ang", "energy_J_per_m2", "traction_GPa"], "rows": ["0 | 0.0 | 0.21", "0.25 | 0.399 | 26.2", "0.45 | 0.972 | 29.9", "0.65 | 1.549 | 27.6", "0.9 | 2.166 | 21.7", "1.4 | 2.891 | 7.79", "2.2 | 3.174 | 1.85", "apart | 3.331 | –"]}, "rigid_opening_clean_r2SCAN": {"columns": ["opening_ang", "energy_J_per_m2", "traction_GPa"], "rows": ["0 | 0.0 | 0.26", "0.25 | 0.413 | 27.4", "0.45 | 1.008 | 30.7", "0.65 | 1.592 | 27.8", "0.9 | 2.206 | 21.7", "1.4 | 2.965 | 8.74", "2.2 | 3.303 | 2.13", "apart | 3.483 | –"]}, "run_times": ["r²SCAN relaxation of the crystal, in VASP (3 atoms): 308 s on 16 vCPUs (AMD EPYC).", "a search of cuts and their faces on the learned potential PET-MAD (12 atoms): 137 s on 16 vCPUs (AMD EPYC).", "r²SCAN relaxation of a slab, in VASP (12 atoms): 351 s on 16 vCPUs (AMD EPYC).", "r²SCAN trial of moments, in VASP (12 atoms): 298 s on 16 vCPUs (AMD EPYC).", "r²SCAN relaxation of a slab, from a shake, in VASP (12 atoms): 1,042 s on 16 vCPUs (AMD EPYC).", "a search of faces in a wider cell on the learned potential PET-MAD (48 atoms): 254 s on 16 vCPUs (Intel Xeon).", "r²SCAN relaxation of a slab, in VASP, 2 runs (48 atoms): 538 to 3,650 s each on 32 vCPUs (AMD EPYC, Intel Xeon).", "r²SCAN trial of moments, in VASP (48 atoms): 1,519 s on 32 vCPUs (AMD EPYC).", "r²SCAN relaxation of a slab, from a shake, in VASP (48 atoms): 2,928 s on 32 vCPUs (AMD EPYC).", "a search of a guest's sites on the learned potential PET-MAD (48 atoms): 93 s on 16 vCPUs (AMD EPYC).", "r²SCAN single point of the closed cell, in VASP, 3 runs (48 atoms): 535 to 1,034 s each on 32 vCPUs (AMD EPYC, Intel Xeon).", "r²SCAN single point of a slab, in VASP, 4 runs (48 atoms): 1,134 to 3,939 s each on 32 vCPUs (AMD EPYC, Intel Xeon).", "r²SCAN single point of a partly opened cut, in VASP, 12 runs (48 atoms): 600 to 1,387 s each on 32 vCPUs (AMD EPYC, Intel Xeon).", "PBEsol relaxation of the crystal, in VASP (3 atoms): 21 s on 16 vCPUs (AMD EPYC).", "PBEsol single point of the closed cell, in VASP, 2 runs (48 atoms): 426 to 711 s each on 32 vCPUs (AMD EPYC).", "PBEsol single point of a slab, in VASP, 4 runs (48 atoms): 687 to 1,117 s each on 32 vCPUs (AMD EPYC, Intel Xeon).", "PBEsol single point of a partly opened cut, in VASP, 2 runs (48 atoms): 433 to 557 s each on 32 vCPUs (AMD EPYC).", "RPBE relaxation of the crystal, in VASP (3 atoms): 29 s on 16 vCPUs (AMD EPYC).", "RPBE single point of the closed cell, in VASP, 2 runs (48 atoms): 577 to 679 s each on 32 vCPUs (AMD EPYC).", "RPBE single point of a slab, in VASP, 4 runs (48 atoms): 578 to 2,909 s each on 32 vCPUs (AMD EPYC, Intel Xeon).", "RPBE single point of a partly opened cut, in VASP, 2 runs (48 atoms): 501 to 663 s each on 32 vCPUs (AMD EPYC, Intel Xeon).", "r²SCAN+rVV10 single point of the closed cell, in VASP, 2 runs (48 atoms): 1,050 to 1,139 s each on 32 vCPUs (AMD EPYC).", "r²SCAN+rVV10 single point of a slab, in VASP, 4 runs (48 atoms): 1,374 to 2,228 s each on 32 vCPUs (AMD EPYC, Intel Xeon).", "r²SCAN+rVV10 single point of a partly opened cut, in VASP, 2 runs (48 atoms): 1,111 to 1,413 s each on 32 vCPUs (AMD EPYC).", "r²SCAN relaxation of the crystal with its guest, in VASP (48 atoms): 1,460 s on 32 vCPUs (AMD EPYC)."]}